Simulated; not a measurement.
{"formula": "Ca3P2S8", "space_group": "P-3m1", "property": "Bader charges", "method": {"name": "r²SCAN, with Bader's analysis of the density", "program": "our DFT code", "known_error": "In our tests on over 100 crystals, our DFT code's and VASP's mean charges of an element differed by 0.01 e in the median, and by about 0.3 e at most, in perchlorates, where our DFT code's match a calculation with all the electrons."}, "notes": ["Sites are numbered by element in the order of the structure's list, and are given only where an element's atoms differ by 0.05 e or more.", "A Bader charge is not an oxidation state: in a salt it's usually smaller, and in an alloy it also counts how the atoms share the space.", "Our own script averages the atoms' charges, and gives any maximum of the density on a bond between two like atoms of a non-metal or metalloid to those atoms.", "The remaining notes are on the crystal's structure and ground state.", "The gap in r²SCAN is typically 20 to 30% too narrow, by our tests."], "structure": {"cell": {"a": 6.496, "c": 7.945}, "sites": [["Ca", "1a", 0, 0, 0], ["Ca", "2d", "1/3", "2/3", 0.3892], ["P", "2d", "1/3", "2/3", 0.7971], ["S", "2d", "1/3", "2/3", 0.0472], ["S", "6i", 0.1672, 0.8328, 0.6949]], "relaxed_in": "r²SCAN", "starting_structure": "a guess, made by putting other elements into another crystal's structure, and relaxing or resizing it with learned potentials"}, "values": {"mean_charges_e": {"Ca": 1.61, "P": 1.88, "S": -1.07}, "charges_of_unlike_sites_e": {"Ca1": 1.64, "Ca2": 1.59, "S1": -1.16, "S2": -1.04}, "mean_basin_volumes_Å3": {"Ca": 14.9, "P": 8.8, "S": 28.5}}, "ground_state": {"method": "r²SCAN", "program": "our DFT code", "energy_above_hull_meV_per_atom": 125, "magnetic_order": "none"}, "run_times": {"this_property": ["Our DFT code, r²SCAN single point with Bader charges (13 atoms, 144 k-points): 20 s on 4 vCPUs (AMD EPYC)."]}}